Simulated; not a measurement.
{"material": "R-3c Cr₂O₃(01-12) on Fm-3m MnS(100)", "family": "junctions of semiconductors and insulators", "design": {"substrate": "MnS", "film": "Cr2O3", "fit": 1}, "method": "One abrupt interface between two stoichiometric slabs in vacuum, at 0 K, with the film strained to the substrate. Indices are on the axes of each space group's standard setting. Each crystal was relaxed beforehand in r²SCAN+rVV10 in VASP. The learned potential PET-MAD ranked its faces and endings, and with D3 chose the arrangement, and but for magnetic metals and some other magnets set the film's thinning and inner displacements and each slab's far face, which DFT holds as they are. r²SCAN+rVV10 in our DFT code (PAW, 480 eV, dipole correction) relaxed up to 6 Å on each side of the interface, and the same atoms of each slab alone, for up to three pairs of endings. The values are those of the pair with the highest work of separation less the cost of its two cuts, which is the potential's less what the bare slabs gain in DFT. Band edges are those of the unstrained bulk crystals in HSE06, plus any spin–orbit shift from r²SCAN in VASP, lined up by the atoms' potentials in each slab's middle, and followed to the interface along any field there.", "check_against_measurements": {"summary": "The valence offsets were compared with published measurements on 103 pairs, whatever face was measured, and the conduction offsets on 40, many of them derived from measured gaps. They were 0.91 and 0.93 eV off (root mean square). Half of the valence offsets were within 0.38 eV, but 19 missed by over 1 eV, and the worst by 3.9 eV. Sorted afterwards, those with a face that is said to be made neutral by a partly filled plane, or with a warning of a field, did no better than predicting no change, and those with a gap of over 6 eV were about 1.2 eV off. The work and the dipole are unchecked. About a fifth of the library was added after this comparison: most of its magnets, ordered alloys and semimetals, every crystal of over 24 atoms, and those with Pr, Nd or a noble gas.", "properties": {"valence offset": {"bar": "missed, with a mean error in a change of 0.92 eV, against a bar of 0.35 and 1.76 for predicting no change", "least_change_taken_as_resolved": "0.95 eV"}, "conduction offset": {"bar": "missed, with a mean error in a change of 0.70 eV, against a bar of 0.35 and 1.42 for predicting no change", "least_change_taken_as_resolved": "0.95 eV"}}}, "known_limit": "Our DFT code often warns that a k-mesh, which is shifted off Γ, lacks the crystal's symmetry. For 107 bulk crystals with that warning, the HSE06 gaps were within 0.1 eV of VASP's. Its effect on the slabs is untested.", "warnings": ["HSE06 can miss a magnet's gap by over 1 eV. It makes those of iron(III)'s and chromium(III)'s oxides too wide, and those of manganese(II)'s compounds too narrow.", "Only one relative direction of the two magnets' spins was tried.", "Nothing tests how far the two crystals would react in time, or whether this interface could be grown. Other faces, endings or oxygen contents can give very different values."], "substrate": {"formula": "MnS", "space_group": "Fm-3m", "lattice_lengths_A": [5.145, 5.145, 5.145], "face": "(100)", "cells_in_the_ending": 1, "outer_planes_before_relaxing": "Mn₂S₂, Mn₂S₂ at 2.6 Å", "on_the_relaxed_bare_face": "each element's outermost atom lies at a depth of 0.0 Å for S and 0.2 Å for Mn", "space_group_note": "The group is that without the spins. The cell was relaxed in a magnetic order of lower symmetry.", "hse06_gap_eV": 2.82, "r2scan_rvv10_gap_without_spin_orbit_coupling_eV": 1.64, "spin_orbit_coupling_included": false, "bare_ionisation_energy_eV": 5.33, "bare_electron_affinity_eV": 2.51}, "film": {"formula": "Cr2O3", "space_group": "R-3c", "lattice_lengths_A": [4.943, 4.943, 13.626], "face": "(01-12)", "cells_in_the_ending": 1, "outer_planes_before_relaxing": "O₂, Cr₂ at 0.4 Å, O₂ at 1.1 Å, Cr₂ at 1.8 Å", "on_the_relaxed_bare_face": "each element's outermost atom lies at a depth of 0.0 Å for O and 0.4 Å for Cr", "space_group_note": "The group is that without the spins. The cell was relaxed in a magnetic order of lower symmetry.", "note": "The lattice lengths are the unstrained crystal's, and the bare levels the strained film's.", "hse06_gap_eV": 4.54, "r2scan_rvv10_gap_without_spin_orbit_coupling_eV": 2.59, "spin_orbit_coupling_included": false, "bare_ionisation_energy_eV": 6.75, "bare_electron_affinity_eV": 2.2}, "fit": "2 cells of Cr₂O₃(01-12) on 2 of MnS(100), with [2-201] along [01-1], in 52.9 Å² and 156 atoms; the film is strained by +4.1% and −4.1% in the plane and +0.1% along its normal", "values": {"valence_offset_eV": -1.36, "conduction_offset_eV": 0.37, "work_of_separation_J_per_m2": 2.0, "shortest_distance_across_A": 2.08, "interface_dipole_eV": 0.06, "alignment": "straddling (type I), with the lower conduction edge in MnS and the higher valence edge in MnS"}, "standard_errors": {}, "definitions": {"valence_offset_eV": "The film's valence edge less the substrate's.", "conduction_offset_eV": "The film's conduction edge less the substrate's.", "work_of_separation_J_per_m2": "The energy to part the interface into two relaxed slabs, with the film still strained.", "shortest_distance_across_A": "The shortest distance between an atom of the substrate and one of the film.", "interface_dipole_eV": "How far joining raises the film's levels against the substrate's, from where a common vacuum level puts them."}, "search": ["the learned potential PET-MAD, with D3's dispersion, relaxed 32 placings, and has a work of separation of 1.92 J/m² for this one", "MnS ends, before relaxing and in one cell of its face, in Mn₂S₂, Mn₂S₂ at 2.6 Å", "Cr₂O₃ ends, before relaxing and in one cell of its face, in O₂, Cr₂ at 0.4 Å, O₂ at 1.1 Å, Cr₂ at 1.8 Å", "the potential has no spin, and was given Mg in place of Mn and Ga in place of Cr"], "other_endings": [], "bonding": "shortest distance across 2.08 Å (O–Mn, the film's atom first); contacts within 1.17 times their covalent radii and 0.7 Å of both atoms' shortest: O–Mn 7.6 per nm² at 2.08–2.10 Å, Cr–S 7.6 per nm² at 2.44–2.45 Å", "magnetism": ["bulk MnS is antiferromagnetic, with 4.3 µB on Mn, which came lowest from 3 collinear starts in VASP's r²SCAN before it was relaxed, by 76 meV for each magnetic atom; longer and non-collinear orders weren't tried, and the real crystal's may differ", "in our DFT code's spheres, which differ from VASP's, its magnetic atoms nearest the interface have 4.0 µB on Mn, against 4.3 µB on Mn at the bare face; inside the slab they have 4.3 µB on Mn", "MnS's cells are counted as magnetic ones, and its slab's moments needn't cancel", "bulk Cr₂O₃ is antiferromagnetic, with 2.8 µB on Cr, which came lowest from 10 collinear starts in VASP's r²SCAN before it was relaxed, by 23 meV for each magnetic atom; longer and non-collinear orders weren't tried, and the real crystal's may differ", "in our DFT code's spheres, which differ from VASP's, its magnetic atoms nearest the interface have 2.4 µB on Cr, against 2.3 µB on Cr at the bare face; inside the slab they have 2.3 µB on Cr", "Cr₂O₃'s cells are counted as magnetic ones, and its slab's moments needn't cancel", "with spins started as in the bulk, the joined cell has 0.0 µB, and its parts 0.0"], "moments_of_the_structures_atoms_bohr_magnetons": [4.29, 0.03, -4.29, -0.03, 4.3, -0.01, -4.3, 0.01, 4.29, 0.0, -4.29, -0.0, 4.28, -0.0, -4.28, 0.0, 4.28, 0.0, -4.29, -0.0, 4.29, -0.0, -4.3, 0.0, 3.99, -0.03, -3.95, 0.01, 4.29, 0.03, -4.29, -0.03, 4.3, -0.01, -4.3, 0.01, 4.29, 0.0, -4.29, -0.0, 4.28, -0.0, -4.28, 0.0, 4.29, 0.0, -4.28, -0.0, 4.28, -0.0, -4.3, 0.0, 3.98, -0.02, -3.96, 0.02, -0.02, -0.02, -2.29, -2.3, -0.02, -0.02, 2.27, 2.28, 0.01, 0.01, 0.01, -0.0, -2.24, -2.3, 0.0, 0.0, 2.32, 2.3, 0.01, 0.0, 0.0, -0.0, -2.31, -2.29, -0.0, 0.0, 2.31, 2.29, -0.0, -0.0, 0.0, 0.0, -2.33, -2.34, -0.0, 0.0, 2.33, 2.34, -0.0, -0.0, 0.0, -0.0, -2.32, -2.32, 0.01, 0.01, 2.35, 2.38, -0.02, 0.04, -0.02, -0.02, -2.29, -2.3, -0.02, -0.02, 2.27, 2.28, 0.01, 0.01, 0.01, -0.0, -2.24, -2.3, 0.0, 0.0, 2.32, 2.3, 0.01, 0.0, 0.0, -0.0, -2.31, -2.29, -0.0, 0.0, 2.31, 2.29, -0.0, -0.0, 0.0, 0.0, -2.33, -2.34, -0.0, 0.0, 2.33, 2.34, -0.01, -0.0, 0.01, 0.0, -2.34, -2.34, 0.01, 0.01, 2.39, 2.35, 0.03, -0.02], "structure": {"cell_A": [[0.0, 7.261, 0.0], [-7.292, 0.0, 0.0], [0.0, 0.0, 48.0]], "symbols": "Mn S Mn S Mn S Mn S Mn S Mn S Mn S Mn S Mn S Mn S Mn S Mn S Mn S Mn S Mn S Mn S Mn S Mn S Mn S Mn S Mn S Mn S Mn S Mn S Mn S Mn S Mn S Mn S O O Cr Cr O O Cr Cr O O O O Cr Cr O O Cr Cr O O O O Cr Cr O O Cr Cr O O O O Cr Cr O O Cr Cr O O O O Cr Cr O O Cr Cr O O O O Cr Cr O O Cr Cr O O O O Cr Cr O O Cr Cr O O O O Cr Cr O O Cr Cr O O O O Cr Cr O O Cr Cr O O O O Cr Cr O O Cr Cr O O", "substrate_atoms": 56, "positions_from_the_learned_potential_A": [[-3.65, 3.57, 7.01], [-1.82, 5.38, 6.82], [-3.65, 7.2, 7.01], [-1.82, 1.75, 6.82], [-1.82, 5.38, 9.44], [-3.65, 7.2, 9.53], [-1.82, 1.75, 9.44], [-3.65, 3.57, 9.53], [-3.65, 7.2, 12.1], [-1.82, 1.75, 12.1], [-3.65, 3.57, 12.1], [-1.82, 5.38, 12.1], [-1.82, 1.77, 14.67], [-3.65, 3.58, 14.67], [-1.82, 5.4, 14.67], [-3.65, 7.21, 14.67], [-3.65, 3.6, 17.25], [-1.82, 5.41, 17.25], [-3.65, 7.23, 17.25], [-1.82, 1.78, 17.25], [-1.84, 5.44, 19.82], [-3.67, 7.25, 19.85], [-1.8, 1.77, 19.82], [-3.62, 3.58, 19.85], [-3.76, 0.05, 22.53], [-1.74, 1.64, 22.4], [-3.56, 3.49, 22.53], [-1.96, 5.5, 22.4], [-0.0, 3.57, 7.01], [-5.47, 5.38, 6.82], [-0.0, 7.2, 7.01], [-5.47, 1.75, 6.82], [-5.47, 5.38, 9.44], [-0.0, 7.2, 9.53], [-5.47, 1.75, 9.44], [-0.0, 3.57, 9.53], [-7.29, 7.2, 12.1], [-5.47, 1.75, 12.1], [-7.29, 3.57, 12.1], [-5.47, 5.38, 12.1], [-5.47, 1.77, 14.67], [-7.29, 3.58, 14.67], [-5.47, 5.4, 14.67], [-7.29, 7.21, 14.67], [-7.29, 3.6, 17.25], [-5.47, 5.41, 17.25], [-7.29, 7.23, 17.25], [-5.47, 1.78, 17.25], [-5.44, 5.4, 19.82], [-7.27, 7.21, 19.85], [-5.49, 1.81, 19.82], [-0.02, 3.62, 19.85], [-7.2, 7.12, 22.53], [-5.6, 1.87, 22.4], [-0.11, 3.68, 22.53], [-5.38, 5.27, 22.4], [-4.32, 0.41, 41.18], [-3.29, 3.02, 41.17], [-2.39, 4.61, 40.74], [-2.72, 1.29, 40.74], [-2.3, 6.39, 40.17], [-0.94, 1.4, 40.16], [-4.19, 6.71, 39.36], [-0.61, 6.79, 39.36], [-2.34, 3.86, 38.92], [-3.48, 1.36, 38.93], [-1.03, 0.14, 37.58], [-3.56, 6.29, 37.58], [-2.79, 0.89, 37.21], [-6.45, 0.9, 37.19], [-2.52, 2.55, 36.44], [-4.74, 1.17, 36.43], [-0.83, 6.56, 35.71], [-4.45, 6.56, 35.74], [-2.61, 7.24, 35.32], [-0.05, 1.08, 35.32], [-4.92, 7.1, 33.92], [-3.84, 2.37, 33.91], [-6.7, 0.51, 33.53], [-3.08, 0.52, 33.5], [-2.8, 5.91, 32.81], [-1.37, 0.89, 32.8], [-1.11, 2.66, 32.08], [-1.08, 6.29, 32.11], [-2.88, 3.34, 31.69], [-3.97, 0.8, 31.69], [-1.55, 6.82, 30.29], [-0.47, 2.1, 30.29], [-3.33, 0.24, 29.9], [-7.0, 0.25, 29.87], [-3.08, 1.97, 29.14], [-5.29, 0.55, 29.14], [-1.37, 5.89, 28.39], [-1.35, 2.25, 28.41], [-3.13, 6.64, 28.04], [-0.6, 0.49, 28.04], [-1.8, 2.9, 26.65], [-4.34, 1.81, 26.64], [-7.22, 0.05, 26.28], [-3.56, 0.03, 26.28], [-3.27, 5.38, 25.48], [-1.86, 0.34, 25.48], [-1.66, 2.1, 24.79], [-1.5, 5.59, 24.79], [-3.43, 2.84, 24.46], [-4.4, 0.18, 24.46], [-0.67, 4.04, 41.18], [-6.94, 6.65, 41.17], [-6.04, 0.98, 40.74], [-6.36, 4.93, 40.74], [-5.95, 2.76, 40.17], [-4.58, 5.03, 40.16], [-0.54, 3.08, 39.36], [-4.26, 3.16, 39.36], [-5.99, 0.23, 38.92], [-7.13, 4.99, 38.93], [-4.68, 3.77, 37.58], [-7.2, 2.66, 37.58], [-6.44, 4.52, 37.21], [-2.81, 4.53, 37.19], [-6.17, 6.18, 36.44], [-1.09, 4.8, 36.43], [-4.48, 2.93, 35.71], [-0.8, 2.93, 35.74], [-6.25, 3.61, 35.32], [-3.69, 4.71, 35.32], [-1.28, 3.46, 33.92], [-0.2, 6.0, 33.91], [-3.06, 4.14, 33.53], [-6.73, 4.15, 33.5], [-6.44, 2.28, 32.81], [-5.01, 4.52, 32.8], [-4.75, 6.29, 32.08], [-4.72, 2.65, 32.11], [-6.53, 6.97, 31.69], [-0.32, 4.43, 31.69], [-5.2, 3.19, 30.29], [-4.12, 5.73, 30.29], [-6.98, 3.87, 29.9], [-3.36, 3.88, 29.87], [-6.73, 5.6, 29.14], [-1.64, 4.18, 29.13], [-5.01, 2.26, 28.39], [-4.99, 5.88, 28.41], [-6.77, 3.01, 28.04], [-4.24, 4.12, 28.04], [-5.44, 6.53, 26.65], [-0.7, 5.44, 26.64], [-3.58, 3.68, 26.28], [-7.2, 3.66, 26.28], [-6.91, 1.75, 25.48], [-5.51, 3.97, 25.48], [-5.3, 5.73, 24.79], [-5.15, 1.95, 24.79], [-7.08, 6.48, 24.46], [-0.76, 3.81, 24.46]], "relaxed_positions_A": [[-3.65, 3.57, 7.01], [-1.82, 5.38, 6.82], [-3.65, 7.2, 7.01], [-1.82, 1.75, 6.82], [-1.82, 5.38, 9.44], [-3.65, 7.2, 9.53], [-1.82, 1.75, 9.44], [-3.65, 3.57, 9.53], [-3.65, 7.2, 12.1], [-1.82, 1.75, 12.1], [-3.65, 3.57, 12.1], [-1.82, 5.38, 12.1], [-1.82, 1.77, 14.67], [-3.65, 3.58, 14.67], [-1.82, 5.4, 14.67], [-3.65, 7.21, 14.67], [-3.65, 3.6, 17.25], [-1.82, 5.41, 17.25], [-3.65, 7.23, 17.25], [-1.82, 1.78, 17.25], [-1.84, 5.47, 19.81], [-3.67, 7.27, 19.83], [-1.79, 1.78, 19.82], [-3.61, 3.59, 19.83], [-3.72, 0.12, 22.46], [-1.72, 1.67, 22.39], [-3.57, 3.51, 22.48], [-1.98, 5.52, 22.4], [-0.0, 3.57, 7.01], [-5.47, 5.38, 6.82], [-0.0, 7.2, 7.01], [-5.47, 1.75, 6.82], [-5.47, 5.38, 9.44], [-0.0, 7.2, 9.53], [-5.47, 1.75, 9.44], [-0.0, 3.57, 9.53], [-7.29, 7.2, 12.1], [-5.47, 1.75, 12.1], [-7.29, 3.57, 12.1], [-5.47, 5.38, 12.1], [-5.47, 1.77, 14.67], [-7.29, 3.58, 14.67], [-5.47, 5.4, 14.67], [-7.29, 7.21, 14.67], [-7.29, 3.6, 17.25], [-5.47, 5.41, 17.25], [-7.29, 7.23, 17.25], [-5.47, 1.78, 17.25], [-5.44, 5.4, 19.81], [-7.26, 7.22, 19.83], [-5.48, 1.84, 19.81], [-0.02, 3.64, 19.83], [-7.21, 7.14, 22.46], [-5.63, 1.9, 22.4], [-0.07, 3.74, 22.48], [-5.36, 5.3, 22.39], [-4.36, 0.37, 41.12], [-3.34, 2.99, 41.12], [-2.44, 4.57, 40.69], [-2.76, 1.26, 40.69], [-2.34, 6.35, 40.12], [-0.98, 1.36, 40.11], [-4.23, 6.67, 39.31], [-0.65, 6.75, 39.31], [-2.39, 3.82, 38.87], [-3.53, 1.32, 38.88], [-1.07, 0.1, 37.53], [-3.6, 6.26, 37.53], [-2.84, 0.85, 37.16], [-6.5, 0.86, 37.13], [-2.57, 2.52, 36.38], [-4.78, 1.13, 36.37], [-0.87, 6.53, 35.65], [-4.49, 6.52, 35.68], [-2.65, 7.21, 35.26], [-0.09, 1.04, 35.27], [-4.97, 7.06, 33.87], [-3.89, 2.34, 33.86], [-6.75, 0.48, 33.48], [-3.13, 0.48, 33.44], [-2.84, 5.87, 32.76], [-1.41, 0.86, 32.74], [-1.15, 2.62, 32.02], [-1.12, 6.25, 32.06], [-2.93, 3.3, 31.63], [-4.01, 0.76, 31.64], [-1.6, 6.78, 30.24], [-0.51, 2.06, 30.23], [-3.37, 0.2, 29.85], [-7.05, 0.21, 29.81], [-3.09, 2.0, 29.12], [-5.26, 0.53, 29.12], [-1.31, 5.95, 28.42], [-1.29, 2.31, 28.41], [-3.11, 6.65, 28.02], [-0.59, 0.51, 28.01], [-1.84, 2.88, 26.61], [-4.38, 1.77, 26.62], [-7.32, -0.03, 26.21], [-3.65, -0.05, 26.21], [-3.35, 5.36, 25.46], [-1.88, 0.27, 25.46], [-1.61, 2.1, 24.8], [-1.52, 5.63, 24.8], [-3.4, 2.81, 24.43], [-4.43, 0.22, 24.43], [-0.71, 4.0, 41.12], [-6.98, 6.62, 41.12], [-6.08, 0.94, 40.69], [-6.41, 4.89, 40.69], [-5.99, 2.72, 40.12], [-4.63, 4.99, 40.11], [-0.58, 3.04, 39.31], [-4.3, 3.12, 39.31], [-6.03, 0.19, 38.87], [-7.17, 4.95, 38.88], [-4.72, 3.73, 37.53], [-7.25, 2.62, 37.53], [-6.48, 4.48, 37.16], [-2.85, 4.49, 37.13], [-6.21, 6.15, 36.38], [-1.13, 4.76, 36.37], [-4.52, 2.9, 35.65], [-0.85, 2.89, 35.68], [-6.3, 3.57, 35.26], [-3.74, 4.67, 35.27], [-1.32, 3.43, 33.87], [-0.24, 5.97, 33.86], [-3.1, 4.11, 33.48], [-6.77, 4.11, 33.44], [-6.49, 2.24, 32.76], [-5.06, 4.49, 32.74], [-4.8, 6.25, 32.02], [-4.77, 2.62, 32.06], [-6.57, 6.93, 31.63], [-0.37, 4.39, 31.64], [-5.24, 3.15, 30.24], [-4.16, 5.69, 30.23], [-7.02, 3.83, 29.85], [-3.4, 3.84, 29.81], [-6.73, 5.63, 29.12], [-1.61, 4.16, 29.12], [-4.95, 2.32, 28.42], [-4.94, 5.95, 28.41], [-6.75, 3.01, 28.02], [-4.24, 4.14, 28.02], [-5.49, 6.51, 26.61], [-0.73, 5.4, 26.62], [-3.67, 3.6, 26.22], [-7.3, 3.58, 26.22], [-7.0, 1.74, 25.46], [-5.53, 3.9, 25.46], [-5.26, 5.73, 24.79], [-5.16, 2.01, 24.8], [-7.05, 6.45, 24.43], [-0.79, 3.86, 24.43]], "largest_force_eV_per_A": 0.031}, "run_times": ["structure search with the learned potential PET-MAD and D3 (156 atoms): 280 s on 16 vCPUs (AMD EPYC).", "r²SCAN+rVV10 potentials and edges of a bulk crystal in our DFT code, 2 runs (4 to 10 atoms): 8 to 21 s each on 16 vCPUs (AMD EPYC).", "HSE06 band edges of a bulk crystal in our DFT code, 2 runs (4 to 10 atoms): 10 to 43 s each on 16 vCPUs (Intel Xeon).", "r²SCAN+rVV10 relaxation of a slab in our DFT code, 3 runs (56 to 156 atoms): 95 to 957 s each on 16 vCPUs (AMD EPYC, Intel Xeon).", "r²SCAN+rVV10 single point of a slab in our DFT code (156 atoms): 406 s on 60 vCPUs (Intel Xeon).", "r²SCAN+rVV10 single point of a slab in our DFT code, 2 runs (56 to 100 atoms): 106 to 159 s each on 16 vCPUs (Intel Xeon)."]}